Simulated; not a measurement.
{"series": "Reactions of WH(O)Cl3 in the gas: exchange at W–Cl", "what_changes": "the other molecule", "about": "These values are gathered from the members' own records, and the series may have further members that aren't given here. A pair of members is compared in the methods that have both. The methods disagree on it if two put it in opposite orders, each by more than any stated margin, and it's otherwise too close to tell if one is within that margin. Signs are counted likewise. A percentage is null where the mean size is within the margin. Agreement between methods doesn't show that they're right.", "quantities": [{"quantity": "the reaction's enthalpy at 298 K, in kJ/mol", "methods_and_checks": ["Single points in def2-TZVPD in PySCF, on ωB97X-D3(BJ) structures (or in a few cases ωB97X-V's) that the learned potential OrbMol-v2 proposed, with harmonic thermal terms. Each is one reaction of free molecules in the gas, which was listed by rule, and the pair may react faster in another way. Against measurements on small molecules, ωB97M-V missed three of our five marks. Its reaction enthalpies are off by 7 kJ/mol on average (8%) in 27 cases with no transition metal, which passed, and by 20 (24%) in 14 with one, which missed. Its 16 rates of abstraction are off threefold on average, which passed. Its 12 other rates are off twentyfold, and their changes between like cases by 106%, which missed. The worst are its only two of transition metals: Ti(NMe2)4 with NH3 is ten million times too slow, for no known reason, and Fe(CO)4 with H2, which changes spin, 20,000 times too fast. Its 20 activation energies are off by 7 kJ/mol (42%), which missed. In that order CCSD(T), which lacks that Ti case, is off by 6%, 16%, elevenfold, eightfold and 21%. Four more cases have no calculated rate. Nearly all the rates are of silanes and germanes, and none is of Mo, W, Ru, Rh or Ir, nor of an exchange between centres, a silylation, an addition to an oxo or a transfer of O."], "members": [{"member": "WH(O)Cl3 + AlH3 → WH2(O)Cl2 + AlH2Cl", "note": "Its own record has doubts.", "ωB97M-V": -99.0, "PW6B95-D3(BJ)": -88.3, "PBE0-D3(BJ)": -89.8, "r²SCAN-D4": -83.6}, {"member": "WH(O)Cl3 + BH3 → WH2(O)Cl2 + BH2Cl", "ωB97M-V": -34.8, "PW6B95-D3(BJ)": -26.6, "PBE0-D3(BJ)": -29.5, "r²SCAN-D4": -19.5}, {"member": "WH(O)Cl3 + H2 → WH2(O)Cl2 + HCl", "ωB97M-V": 51.8, "PW6B95-D3(BJ)": 65.1, "PBE0-D3(BJ)": 59.8, "r²SCAN-D4": 75.5}, {"member": "WH(O)Cl3 + SiH4 → WH2(O)Cl2 + SiH3Cl", "note": "Its own record has doubts.", "ωB97M-V": -22.7, "PW6B95-D3(BJ)": -11.0, "PBE0-D3(BJ)": -13.4, "r²SCAN-D4": -3.5}], "agreement": {"margin": 4.0, "all methods": {"on_each_member's_sign": {"agree": 3, "disagree": 0, "too_close_to_tell": 1}, "on_each_pair's_order": {"agree": 6, "disagree": 0}}, "PW6B95-D3(BJ) against ωB97M-V": {"on_each_member's_sign": {"agree": 4, "disagree": 0}, "on_each_pair's_order": {"agree": 6, "disagree": 0}, "mean_difference": 11.0, "mean_absolute_difference_as_percent_of_the_mean_size": 21.1, "mean_absolute_difference_in_changes_between_members_as_percent_of_their_mean_size": 3.5}, "PBE0-D3(BJ) against ωB97M-V": {"on_each_member's_sign": {"agree": 4, "disagree": 0}, "on_each_pair's_order": {"agree": 6, "disagree": 0}, "mean_difference": 7.95, "mean_absolute_difference_as_percent_of_the_mean_size": 15.3, "mean_absolute_difference_in_changes_between_members_as_percent_of_their_mean_size": 2.8}, "r²SCAN-D4 against ωB97M-V": {"on_each_member's_sign": {"agree": 3, "disagree": 0, "too_close_to_tell": 1}, "on_each_pair's_order": {"agree": 6, "disagree": 0}, "mean_difference": 18.4, "mean_absolute_difference_as_percent_of_the_mean_size": 35.3, "mean_absolute_difference_in_changes_between_members_as_percent_of_their_mean_size": 6.2}}}, {"quantity": "the enthalpy of the fastest path's highest saddle over the free reactants at 298 K, in kJ/mol", "methods_and_checks": ["Single points in def2-TZVPD in PySCF, on ωB97X-D3(BJ) structures (or in a few cases ωB97X-V's) that the learned potential OrbMol-v2 proposed, with harmonic thermal terms. Each is one reaction of free molecules in the gas, which was listed by rule, and the pair may react faster in another way. Against measurements on small molecules, ωB97M-V missed three of our five marks. Its reaction enthalpies are off by 7 kJ/mol on average (8%) in 27 cases with no transition metal, which passed, and by 20 (24%) in 14 with one, which missed. Its 16 rates of abstraction are off threefold on average, which passed. Its 12 other rates are off twentyfold, and their changes between like cases by 106%, which missed. The worst are its only two of transition metals: Ti(NMe2)4 with NH3 is ten million times too slow, for no known reason, and Fe(CO)4 with H2, which changes spin, 20,000 times too fast. Its 20 activation energies are off by 7 kJ/mol (42%), which missed. In that order CCSD(T), which lacks that Ti case, is off by 6%, 16%, elevenfold, eightfold and 21%. Four more cases have no calculated rate. Nearly all the rates are of silanes and germanes, and none is of Mo, W, Ru, Rh or Ir, nor of an exchange between centres, a silylation, an addition to an oxo or a transfer of O."], "members": [{"member": "WH(O)Cl3 + H2 → WH2(O)Cl2 + HCl", "ωB97M-V": 113.9, "PW6B95-D3(BJ)": 113.4, "PBE0-D3(BJ)": 103.2, "r²SCAN-D4": 107.7}, {"member": "WH(O)Cl3 + SiH4 → WH2(O)Cl2 + SiH3Cl", "note": "Its own record has doubts.", "ωB97M-V": 66.5, "PW6B95-D3(BJ)": 62.6, "PBE0-D3(BJ)": 62.3, "r²SCAN-D4": 71.0}], "agreement": {"margin": 4.0, "all methods": {"on_each_member's_sign": {"agree": 2, "disagree": 0}, "on_each_pair's_order": {"agree": 1, "disagree": 0}}, "PW6B95-D3(BJ) against ωB97M-V": {"on_each_member's_sign": {"agree": 2, "disagree": 0}, "on_each_pair's_order": {"agree": 1, "disagree": 0}, "mean_difference": -2.2, "mean_absolute_difference_as_percent_of_the_mean_size": 2.4, "mean_absolute_difference_in_changes_between_members_as_percent_of_their_mean_size": 7.2}, "PBE0-D3(BJ) against ωB97M-V": {"on_each_member's_sign": {"agree": 2, "disagree": 0}, "on_each_pair's_order": {"agree": 1, "disagree": 0}, "mean_difference": -7.45, "mean_absolute_difference_as_percent_of_the_mean_size": 8.3, "mean_absolute_difference_in_changes_between_members_as_percent_of_their_mean_size": 13.7}, "r²SCAN-D4 against ωB97M-V": {"on_each_member's_sign": {"agree": 2, "disagree": 0}, "on_each_pair's_order": {"agree": 1, "disagree": 0}, "mean_difference": -0.85, "mean_absolute_difference_as_percent_of_the_mean_size": 5.9, "mean_absolute_difference_in_changes_between_members_as_percent_of_their_mean_size": 22.6}}}]}